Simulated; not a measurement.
{"material": "Fm-3m LaBi(100) on P2/c MgWO₄(010)", "family": "metals on semiconductors and insulators", "design": {"substrate": "MgWO4", "film": "LaBi", "fit": 1}, "method": "One abrupt interface between two stoichiometric slabs in vacuum, at 0 K, with the film strained to the substrate. Indices are on the axes of each space group's standard setting. Each crystal was relaxed beforehand in r²SCAN+rVV10 in VASP. The learned potential PET-MAD ranked its faces and endings, and with D3 chose the arrangement, and but for magnetic metals and some other magnets set the film's thinning and inner displacements and each slab's far face, which DFT holds as they are. r²SCAN+rVV10 in our DFT code (PAW, 480 eV, dipole correction) relaxed up to 6 Å on each side of the interface, and the same atoms of each slab alone, for up to three pairs of endings. The values are those of the pair with the highest work of separation less the cost of its two cuts, which is the potential's less what the bare slabs gain in DFT. Band edges are those of the unstrained bulk crystals in HSE06, plus any spin–orbit shift from r²SCAN in VASP, lined up by the atoms' potentials in each slab's middle, and followed to the interface along any field there.", "check_against_measurements": {"summary": "The barriers were compared with published measurements on 249 pairs, whatever face was measured and with a pair's two barriers related by its measured gap, and were 0.45 eV off for electrons and 0.53 for holes (root mean square), with the largest misses on wide gaps. Their differences between two substrates under one metal beat predicting none, though for electrons only narrowly without the gaps of over 5 eV, but those between two metals on one substrate didn't: they were 0.44 eV off against 0.38, though 70% of those measured at 0.2 eV or more had the right sign. The works were compared with those of 62 pairs, mostly from liquid drops on ceramics or glass and then raised by 28% (the median by which the solid metals' calculated surface energies exceed their liquids' measured surface tensions), and were 0.76 J/m² too high on average, most of all on nitrides, SiC and diamond, and their differences were worse than predicting none (1.04 against 0.54 J/m²). The dipole is unchecked. Where two metals' barriers were calculated to differ by 0.65 eV or more, the measured difference was typically a third of that, so a ranking of metals is the calculation's, and may not hold in real contacts. The 25 electron barriers that were calculated at 0.6 eV or less, with 1.5 eV or more for holes, were 0.5 eV too low on average. About a fifth of the library was added after this comparison: most of its magnets, ordered alloys and semimetals, every crystal of over 24 atoms, and those with Pr, Nd or a noble gas. Eleven electron barriers with those metals, seven of them Cr's, were then 0.77 eV off, or 0.43 without Cr on BN, which was 2.2 eV too low. Three more were stopped unfinished.", "properties": {"electron barrier": {"bar": "missed, with an error in a change of substrate of 0.63 eV, against a bar of 0.40 and 1.31 for predicting no change", "least_change_taken_as_resolved": "0.65 eV"}, "hole barrier": {"bar": "missed, with an error in a change of substrate of 0.80 eV, against a bar of 0.40 and 1.71 for predicting no change", "least_change_taken_as_resolved": "0.8 eV"}}, "failed": {"a barrier's change between two metals on one substrate": "an error of 0.44 eV, against a bar of 0.40 and 0.38 for predicting no change", "work of separation": "an error in a change of 1.04 J/m², against a bar of 0.45 and 0.54 for predicting no change"}}, "known_limit": "Against measurements of liquid metals on crystals with a gap, this method's works of separation did worse than predicting no change. They are those of ideal, clean faces, and can be many times the measured ones, above all on diamond, SiC and nitrides.", "warnings": ["Nothing tests how far the two crystals would react in time, or whether this interface could be grown. Other faces, endings or oxygen contents can give very different values."], "caution": "Some of these results are doubtful; see the notes after them.", "substrate": {"formula": "MgWO4", "space_group": "P2/c", "lattice_lengths_A": [4.658, 5.651, 4.908], "face": "(010)", "cells_in_the_ending": 1, "outer_planes_before_relaxing": "MgO₂, W at 1.1 Å, O₂ at 1.5 Å, O₂ at 2.7 Å", "on_the_relaxed_bare_face": "each element's outermost atom lies at a depth of 0.0 Å for O, 0.5 Å for Mg and 1.1 Å for W", "hse06_gap_eV": 4.81, "r2scan_rvv10_gap_without_spin_orbit_coupling_eV": 3.78, "spin_orbit_coupling_included": true, "bare_ionisation_energy_eV": 7.97, "bare_electron_affinity_eV": 3.15}, "film": {"formula": "LaBi", "space_group": "Fm-3m", "lattice_lengths_A": [6.63, 6.63, 6.63], "face": "(100)", "cells_in_the_ending": 1, "outer_planes_before_relaxing": "LaBi, LaBi at 3.3 Å", "on_the_relaxed_bare_face": "each element's outermost atom lies at a depth of 0.0 Å for Bi and 0.2 Å for La", "note": "The lattice lengths are the unstrained crystal's, and the bare levels the strained film's.", "bare_work_function_eV": 3.81}, "fit": "1 cell of LaBi(100) on 1 of MgWO₄(010), with [01-1] along [100], in 22.9 Å² and 56 atoms; the film is strained by +4.7% and −0.7% in the plane and −0.3% along its normal", "values": {"electron_barrier_eV": 0.29, "hole_barrier_eV": 4.53, "work_of_separation_J_per_m2": 0.98, "shortest_distance_across_A": 2.71, "interface_dipole_eV": 0.37}, "standard_errors": {"electron_barrier_eV": 0.2, "hole_barrier_eV": 0.2, "interface_dipole_eV": 0.2}, "definitions": {"electron_barrier_eV": "The substrate's conduction edge less the Fermi level.", "hole_barrier_eV": "The Fermi level less the substrate's valence edge.", "work_of_separation_J_per_m2": "The energy to part the interface into two relaxed slabs, with the film still strained.", "shortest_distance_across_A": "The shortest distance between an atom of the substrate and one of the film.", "interface_dipole_eV": "How far joining raises the film's levels against the substrate's, from where a common vacuum level puts them.", "standard_errors": "Rough allowances for tied endings, a field in a slab, charge in r²SCAN's bands or a semimetal's gap on the k-mesh. They aren't statistical, and leave out the method's own error."}, "search": ["the learned potential PET-MAD, with D3's dispersion, relaxed 32 placings, and has a work of separation of 1.07 J/m² for this one", "MgWO₄ ends, before relaxing and in one cell of its face, in MgO₂, W at 1.1 Å, O₂ at 1.5 Å, O₂ at 2.7 Å", "LaBi ends, before relaxing and in one cell of its face, in LaBi, LaBi at 3.3 Å"], "other_endings": [], "bonding": "shortest distance across 2.71 Å (La–O, the film's atom first); contacts within 1.17 times their covalent radii and 0.7 Å of both atoms' shortest: La–O 8.7 per nm² at 2.71 Å, Bi–Mg 4.4 per nm² at 2.91 Å", "structure": {"cell_A": [[4.658, 0.0, 0.0], [0.038, 4.908, 0.0], [0.0, 0.0, 48.0]], "symbols": "O O Mg W O O O O W Mg O O O O Mg W O O O O W Mg O O O O Mg W O O O O W Mg O O O O Mg W O O O O W Mg O O La Bi La Bi La Bi La Bi", "substrate_atoms": 48, "positions_from_the_learned_potential_A": [[1.24, 4.58, 7.14], [3.47, 2.8, 7.14], [4.66, 1.23, 7.69], [2.35, 3.69, 8.2], [1.31, 2.19, 8.72], [3.35, 0.27, 8.72], [3.37, 2.74, 9.91], [1.34, 4.63, 9.9], [2.34, 1.23, 10.37], [4.69, 3.68, 11.16], [3.53, 0.48, 11.47], [1.15, 1.98, 11.47], [1.16, 4.43, 12.83], [3.55, 2.94, 12.83], [0.01, 1.23, 13.11], [2.36, 3.68, 13.94], [1.33, 2.14, 14.37], [3.35, 0.32, 14.37], [3.36, 2.77, 15.58], [1.35, 4.59, 15.58], [2.34, 1.23, 16.01], [4.69, 3.68, 16.84], [3.53, 0.48, 17.12], [1.14, 1.97, 17.12], [1.16, 4.43, 18.48], [3.55, 2.94, 18.48], [0.01, 1.23, 18.76], [2.36, 3.68, 19.59], [1.33, 2.14, 20.02], [3.35, 0.32, 20.02], [3.36, 2.77, 21.23], [1.35, 4.59, 21.23], [2.34, 1.23, 21.66], [4.69, 3.68, 22.49], [3.53, 0.48, 22.77], [1.14, 1.97, 22.77], [1.17, 4.43, 24.16], [3.55, 2.93, 24.17], [0.01, 1.23, 24.35], [2.36, 3.68, 25.26], [1.33, 2.14, 25.69], [3.35, 0.32, 25.69], [3.39, 2.78, 26.92], [1.34, 4.58, 26.92], [2.35, 1.23, 27.28], [0.04, 3.68, 28.14], [3.45, 0.46, 28.49], [1.25, 1.98, 28.49], [0.03, 3.65, 40.71], [2.34, 1.19, 40.86], [2.34, 1.19, 37.59], [4.68, 3.64, 37.52], [0.03, 3.66, 34.26], [2.33, 1.2, 34.24], [2.33, 1.21, 30.71], [4.67, 3.66, 31.1]], "relaxed_positions_A": [[1.24, 4.58, 7.14], [3.47, 2.8, 7.14], [4.66, 1.23, 7.69], [2.35, 3.69, 8.2], [1.31, 2.19, 8.72], [3.35, 0.27, 8.72], [3.37, 2.74, 9.91], [1.34, 4.63, 9.9], [2.34, 1.23, 10.37], [4.69, 3.68, 11.16], [3.53, 0.48, 11.47], [1.15, 1.98, 11.47], [1.16, 4.43, 12.83], [3.55, 2.94, 12.83], [0.01, 1.23, 13.11], [2.36, 3.68, 13.94], [1.33, 2.14, 14.37], [3.35, 0.32, 14.37], [3.36, 2.77, 15.58], [1.35, 4.59, 15.58], [2.34, 1.23, 16.01], [4.69, 3.68, 16.84], [3.53, 0.48, 17.12], [1.14, 1.97, 17.12], [1.16, 4.43, 18.48], [3.55, 2.94, 18.48], [0.01, 1.23, 18.76], [2.36, 3.68, 19.59], [1.33, 2.14, 20.02], [3.35, 0.32, 20.02], [3.36, 2.77, 21.23], [1.35, 4.59, 21.23], [2.34, 1.23, 21.66], [4.69, 3.68, 22.49], [3.53, 0.48, 22.77], [1.14, 1.97, 22.77], [1.17, 4.42, 24.15], [3.55, 2.93, 24.15], [0.01, 1.23, 24.42], [2.36, 3.68, 25.26], [1.33, 2.14, 25.69], [3.35, 0.31, 25.69], [3.39, 2.77, 26.91], [1.33, 4.58, 26.91], [2.34, 1.22, 27.32], [0.03, 3.68, 28.16], [3.45, 0.46, 28.5], [1.24, 1.98, 28.5], [0.03, 3.67, 40.72], [2.34, 1.21, 40.87], [2.34, 1.21, 37.6], [4.68, 3.66, 37.53], [0.03, 3.66, 34.27], [2.34, 1.21, 34.24], [2.34, 1.22, 30.85], [4.68, 3.67, 31.07]], "largest_force_eV_per_A": 0.014}, "notes_on_the_results": {"warnings": ["The Fermi level has reached r²SCAN's own conduction band, whose carriers hold it back, so the barriers are less sure. The edges are read just behind the relaxed atoms.", "LaBi has few states at its Fermi level, which its faces, strain or doping can therefore move, and it's calculated without spin–orbit coupling. On this k-mesh its slab shows a gap of 0.15 eV, within which that level is unsure, and the standard errors allow half of it."]}, "run_times": ["structure search with the learned potential PET-MAD and D3 (56 atoms): 132 s on 16 vCPUs (AMD EPYC).", "r²SCAN+rVV10 potentials and edges of a bulk crystal in our DFT code (12 atoms): 5 s on 16 vCPUs (AMD EPYC).", "HSE06 band edges of a bulk crystal in our DFT code (12 atoms): 13 s on 16 vCPUs (AMD EPYC).", "r²SCAN+rVV10 relaxation of a slab in our DFT code, 3 runs (8 to 56 atoms): 29 to 121 s each on 16 vCPUs (AMD EPYC, Intel Xeon).", "r²SCAN+rVV10 single point of a slab in our DFT code, 3 runs (8 to 56 atoms): 16 to 145 s each on 16 vCPUs (AMD EPYC)."]}